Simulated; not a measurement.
{"formula": "Zr6RuCl15", "space_group": "Im-3m", "property": "magnetic ground state among collinear orders", "method": {"name": "r²SCAN+rVV10", "program": "dft", "known_error": "On oxides and halides that come out as metals without a U in our tests, it told rightly whether a magnet has a net moment or is an antiferromagnet in 25 of 44, and gave moments to 32 of 38 that have no magnetic order. Its competing phases and elements may have used any of our builds. Put on one zero, their energies agreed within 0.13 meV per atom in nine of ten, but about one magnetic run in fifty ended in another state."}, "notes": ["The moments are spins alone, and a site's is that within a sphere whose radius is about 0.4 of its atom's shortest bond.", "Without a U, r²SCAN+rVV10 can turn an insulating oxide or halide with moments into a metal.", "r²SCAN+rVV10 can give a metal moments that are too large, or that the real one lacks, and can choose the wrong order."], "caution": "Some of these results are doubtful; see the notes after them.", "structure": {"cell": {"a": 10.279}, "sites": [["Zr", "12e", 0.2461, 0, 0], ["Ru", "2a", 0, 0, 0], ["Cl", "6b", 0, 0.5, 0.5], ["Cl", "24h", 0, 0.2491, 0.2491]], "relaxed_in": "r²SCAN+rVV10", "starting_structure": "a guess, made by putting other elements into another crystal's structure, and relaxing or resizing it with learned potentials"}, "values": {"magnetic_order": "ferromagnetic", "kind_of_order_is_decided_in_this_method": false, "net_moment_μB_per_formula_unit": 0.99, "magnetisation_T": 0.021, "site_moments_μB": {"Zr": 0.07, "Ru": -0.05}, "spin_polarisation_at_fermi_level_percent": -88, "list_of_orders": [{"order": "parallel spins", "energy_meV_per_magnetic_atom": 0}, {"order": "no moments", "energy_meV_per_magnetic_atom": 4.6}]}, "ground_state": {"method": "r²SCAN+rVV10", "program": "dft", "energy_above_hull_meV_per_atom": 0}, "notes_on_the_results": {"notes": ["By their coarse meshes of k-points, the list's energies can be several meV off.", "The polarisation is averaged over about 0.1 eV, and is negative since it favours the minority spin.", "The magnetic order is undecided, since the lowest states are too close to rank with confidence. One of them has no moments, and the values are for another. The pairs that Cl bridges at over 140° are Zr–Cl–Zr at 5.22 Å (180°), all parallel.", "No state is clearly lower than this one, of those found from eight collinear starts. The list's distances and energies, per Zr or Ru atom, are from rougher runs with fewer k-points, on the structure relaxed from parallel spins. With the full k-points, and relaxed only where that promised a gain, the best other state lies 2.6 meV per Zr or Ru atom higher. One rougher run, whose opposed spins are slight within the atomic spheres, ended 0.1 meV per Zr or Ru atom above parallel spins, and isn't counted among the other states.", "The ground state's Fermi level lies about 0.2 eV below a gap of about 1.1 eV, with 1 hole between them for every 22 atoms. The majority spin has a gap of 1.30 eV, with the Fermi level within 0.05 eV of its lower edge."]}}